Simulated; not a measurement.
{"formula": "FrRbSnO3", "space_group": "C2/c", "property": "effective masses", "method": {"name": "r²SCAN without spin–orbit coupling or phonons, as the bare bands' conductivity masses, averaged over each edge's carriers at 300 K", "program": "The DFT code and BoltzTraP2 26.3.1", "known_error": "In our tests against HSE06 with spin–orbit coupling, r²SCAN's mean masses were 8% off for the electrons of 12 semiconductors and 13% off for the holes of nine, which were mostly too light."}, "notes": ["A carrier's mass is the harmonic mean over directions.", "The distance to the next band is the least at one k-point, among the states within 0.1 eV of the edge.", "Spin–orbit coupling on its heavy atoms can change the masses markedly.", "Values are capped at 50 mₑ. A heavier mass is only rough, and the interpolation's noise can make it far too light.", "Coordinates of k are in the reciprocal axes of the conventional cell.", "The remaining notes are on the crystal's structure and ground state.", "Nearly all the compounds of Fr from which the hull is built are copies of like elements' compounds, so a missing competing phase is likelier than usual.", "The gap of an oxide of Zn, Cd, In or tetravalent Sn in r²SCAN is often half the real one."], "values": {"electron_mass_mₑ": 0.37, "electron_masses_by_direction_mₑ": {"at 3° from c": 0.32, "along b": 0.37, "at 3° from the normal to the bc plane": 0.42}, "electron_density_of_states_mass_mₑ": 0.36, "effective_density_of_conduction_states_at_300_K_per_cm3": 5.4e+18, "conduction_bottom_at": "Γ", "distance_to_the_next_conduction_band_eV": 2.72, "hole_mass_mₑ": 2.2, "hole_masses_by_direction_mₑ": {"along c": 0.74, "along b": 34, "normal to the bc plane": "over 50"}, "hole_density_of_states_mass_mₑ": 7.5, "effective_density_of_valence_states_at_300_K_per_cm3": 5.2e+20, "valence_top_at": "zone-boundary point k = (0, 1, 0)", "distance_to_the_next_valence_band_eV": 0.0}, "structure": {"cell": {"a": 6.684, "b": 13.054, "c": 5.913, "beta": 98.31}, "sites": [["Fr", "4e", 0, 0.2515, 0.25], ["Rb", "4e", 0, 0.5884, 0.25], ["Sn", "4e", 0, 0.9517, 0.25], ["O", "4e", 0, 0.8026, 0.25], ["O", "8f", 0.1913, 0.027, 0.4944]], "relaxed_in": "r²SCAN", "starting_structure": "a guess, made by putting other elements into another crystal's structure, with its cell estimated from like compounds, by learned potentials and a fit to DFT's volumes"}, "ground_state": {"method": "r²SCAN", "program": "dft", "energy_above_hull_meV_per_atom": 2, "magnetic_order": "none"}, "notes_on_the_results": {"notes": ["Holes, whose edge lies at the zone-boundary point k = (0, 1, 0): 0.74 mₑ along c, 33.5 along b and 73 normal to the bc plane, with a harmonic mean of 2.15. Their density-of-states mass, with all bands and valleys, is 7.53 mₑ. At the edge's own wavevector, the next band lies 0.13 eV lower. Among the states within 0.1 eV of the edge, that vertical distance falls to zero."]}, "run_times": {"this_property": ["r²SCAN single point with band energies, 5 runs (12 atoms, 36 k-points): from 13 s (bands at 76 k-points) to 34 s (bands at 320 k-points) on 16 vCPUs, summing to 2.1 min.", "BoltzTraP2, band interpolation and Boltzmann transport (12 atoms, 5 bands, 588 irreducible k-points): 6 s on 4 vCPUs (Intel Xeon).", "Together these used 34 vCPU-minutes."]}}